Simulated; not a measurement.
{"property": "how strain changes a point defect's energies", "host": "monoclinic HfO2", "formula": "HfO2", "defect": "Pd on a site of Hf", "symbol": "Pd_Hf", "method": "Plane-wave PAW DFT, in a supercell of 144 sites with one k-point away from Γ, Gaussian smearing of 0.01 eV and no symmetry, at 0 K and without vibrations, dispersion or spin–orbit coupling. Each charge starts from its own lowest site, structure and spin, which a search of many sites, rebonded shapes and random moves had found in r²SCAN and HSE06, without strain. HSE06 relaxed the atoms to 0.005 eV/Å without strain, and to 0.01 at each strain of the series. DD-r²SCAN and r²SCAN each moved the atoms again, without strain. Each method has its own lattice and elastic constants, and its cutoff's middle is 510 eV in HSE06, 570 eV in DD-r²SCAN and 570 eV in r²SCAN. DD-r²SCAN is a dielectric-dependent global hybrid on r²SCAN, whose 22.0% of exact exchange is the inverse of r²SCAN's optical permittivity. Each relaxed cell was searched for lower electronic states, with an open shell's net spin held. A strained one starts from the unstrained structure and magnetic order, so another form may come lower under strain. Dipoles come from the stress less the perfect supercell's, averaged over the defect's own symmetry. Charged formation energies have Kumagai and Oba's correction, with r²SCAN's static permittivity and its slope in the strain. Their dipoles take the band edge's own slope, in place of the program's estimated offset.", "known_error": "Against measurements, and as a share of their mean size, HSE06 missed the volumes of 12 dopants in Si, Ge, GaAs and diamond by 20% on average, the pressure shifts of 16 levels in Si, Ge, GaAs and InP by 19%, and the traceless dipoles of 6 defects in Si and diamond by 26%, with every clear sign right. Most of those levels' shifts are largely the band's own. No other host was checked, and so no oxide or nitride.", "definitions": "Strain and stress are positive in tension. The conventional cell's a lies along x and its b in the plane of x and y, and tensors are listed as xx, yy, zz, yz, xz and xy. The elastic dipole is minus the formation energy's slope in the strain, with the atoms' chemical potentials fixed. The relaxation volume is that energy's slope in the pressure, where 1 Å³ is 6.24 meV/GPa. It's the crystal's change of volume at a fixed number of sites. An atom's listed neighbours are only its nearest, and may leave out bonds that are over about a tenth longer. A charged defect's values depend on where its electrons go, and have the Fermi level tied to the valence band's top unless they name the conduction band. Where a strain splits either edge, dipoles and slopes take its mean, while the series takes the highest valence state and the lowest conduction one. Under biaxial strain the crystal is a film on the named plane with a free face, and under uniaxial stress a bar along the named direction with free sides, both by linear elasticity. The values hold only for the printed form and its copies under the host's symmetry. Any form on an unlike site or along an unlike bond wasn't strained, though it can lie close in energy and have slopes of the other sign.", "notes": ["By the search it can also take the charge -4, -3, +1 and +2, at which it wasn't strained.", "All the methods share a supercell and k-point that needn't have the host's symmetry. Where an unpaired electron has nearly equal orbitals to choose from, that can pick one or turn the dipole."], "host_crystal": {"space_group": "P2_1/c", "a_b_c_Å": {"HSE06": [5.127, 5.174, 5.302], "DD-r²SCAN": [5.102, 5.164, 5.274], "r²SCAN": [5.113, 5.182, 5.295]}, "β_in_HSE06_degrees": 99.6, "volume_per_atom_Å3": {"HSE06": 11.56, "DD-r²SCAN": 11.42, "r²SCAN": 11.53}, "bulk_modulus_GPa": {"HSE06": 209, "DD-r²SCAN": 202, "r²SCAN": 195}, "elastic_constants_in_HSE06_GPa": {"C11": 358, "C12": 180, "C13": 107, "C15": 45, "C22": 421, "C23": 174, "C25": -9, "C33": 305, "C35": 2, "C44": 97, "C46": -11, "C55": 101, "C66": 141}, "band_gap_eV": {"HSE06": 5.72, "DD-r²SCAN": 6.59, "r²SCAN": 4.59}, "gap_under_pressure_meV_per_GPa": {"HSE06": 0.4, "DD-r²SCAN": 7.8, "r²SCAN": 5.4}, "dipole_to_add_per_unit_charge_for_the_conduction_band_in_HSE06_eV": [0.9, 1.7, -2.1, 0.0, -2.7, 0.0]}, "states": [{"charge": 0, "net_spin_μB": 0, "structure_in_HSE06": {"point_group_within_0.1_Å": "1", "in_words": "One Pd has 6 O at 1.93 to 2.15 Å, and lies 0.29 Å from a site of Hf, which in the perfect crystal has 7 neighbours at a mean 2.15 Å. The host's other largest moves are O by 0.31 Å.", "nearest_atoms_Å": ["Pd 0.00 0.00 0.00", "O -0.69 0.79 -1.62", "O -1.68 -0.97 -0.05", "O 1.09 -1.41 -0.95", "O -1.00 1.49 0.94", "O 1.61 1.17 -0.65", "O 0.75 -1.21 1.62", "O 1.39 1.33 2.09"]}, "Bader_charges_and_volumes_in_HSE06": "Pd +1.58 e and 11.1 Å³; the perfect host's Hf +2.77 e and 9.8 Å³; the perfect host's O -1.39 e and 12.5 Å³", "elastic_dipole_eV": {"HSE06": [-1.8, -7.8, -0.3, 0.6, 3.0, 5.7], "DD-r²SCAN": [-1.5, -8.2, 0.3, 0.7, 2.8, 5.9], "r²SCAN": [-0.4, -6.5, 0.9, 0.6, 2.7, 5.5]}, "relaxation_volume_Å3": {"HSE06": -1.8, "DD-r²SCAN": -1.3, "r²SCAN": -0.6}, "slopes_of_the_formation_energy": {"meV_per_%_of_biaxial_strain": {"(0 0 1)": {"HSE06": 103, "DD-r²SCAN": 108, "r²SCAN": 85}}, "meV_per_%_of_strain_under_uniaxial_stress": {"[1 0 0]": {"HSE06": 2, "DD-r²SCAN": -4, "r²SCAN": -7}}}}, {"charge": -1, "net_spin_μB": 1, "structure_in_HSE06": {"point_group_within_0.04_Å": "1", "in_words": "One Pd has 2 O at 1.96 to 1.97 Å and 4 O at 2.16 to 2.24 Å, and lies 0.29 Å from a site of Hf, which in the perfect crystal has 7 neighbours at a mean 2.15 Å. The largest moments, in μB, are 0.65 on Pd, 0.12 on O and 0.10 on O.", "nearest_atoms_Å": ["Pd 0.00 0.00 0.00", "O 1.71 0.97 0.06", "O 0.70 -0.82 1.64", "O -1.65 -1.20 0.71", "O -0.76 1.25 -1.61", "O 1.07 -1.66 -0.99", "O -1.27 1.52 1.03"]}, "Bader_charges_and_volumes_in_HSE06": "Pd +1.38 e and 12.3 Å³", "elastic_dipole_eV": {"HSE06": [6.9, -0.1, 2.1, 2.6, 0.1, 1.8], "DD-r²SCAN": [7.7, -0.2, 3.5, 2.7, -0.2, 1.8], "r²SCAN": [7.9, 0.6, 3.5, 2.3, 0.0, 1.8]}, "relaxation_volume_Å3": {"HSE06": 2.9, "DD-r²SCAN": 4.1, "r²SCAN": 4.3}, "relaxation_volume_with_the_Fermi_level_at_the_conduction_band_Å3": {"HSE06": 2.8, "DD-r²SCAN": 2.8, "r²SCAN": 3.4}, "slopes_of_the_formation_energy": {"meV_per_%_of_biaxial_strain": {"(0 0 1)": {"HSE06": -48, "DD-r²SCAN": -42, "r²SCAN": -51}}, "meV_per_%_of_strain_under_uniaxial_stress": {"[1 0 0]": {"HSE06": -66, "DD-r²SCAN": -77, "r²SCAN": -74}}}}, {"charge": -2, "net_spin_μB": 0, "structure_in_HSE06": {"point_group_within_0.1_Å": "1", "in_words": "One Pd has 4 O at 1.96 to 2.04 Å, and lies 0.79 Å from a site of Hf, which in the perfect crystal has 7 neighbours at a mean 2.15 Å. The host's other largest moves are O by 0.30 Å.", "nearest_atoms_Å": ["Pd 0.00 0.00 0.00", "O 0.88 -1.74 0.08", "O -1.01 1.57 -0.73", "O 1.51 0.96 0.92", "O -1.44 -1.09 -0.94", "O -2.08 -1.29 1.87"]}, "Bader_charges_and_volumes_in_HSE06": "Pd +0.98 e and 14.8 Å³", "elastic_dipole_eV": {"HSE06": [10.8, 10.5, 1.6, -1.7, -3.1, -3.2], "DD-r²SCAN": [11.1, 9.9, 2.8, -1.6, -3.0, -3.3], "r²SCAN": [10.8, 9.5, 2.5, -1.8, -2.9, -3.0]}, "relaxation_volume_Å3": {"HSE06": 5.4, "DD-r²SCAN": 5.9, "r²SCAN": 5.8}, "relaxation_volume_with_the_Fermi_level_at_the_conduction_band_Å3": {"HSE06": 5.2, "DD-r²SCAN": 3.4, "r²SCAN": 4.1}, "slopes_of_the_formation_energy": {"meV_per_%_of_biaxial_strain": {"(0 0 1)": {"HSE06": -209, "DD-r²SCAN": -192, "r²SCAN": -189}}, "meV_per_%_of_strain_under_uniaxial_stress": {"[1 0 0]": {"HSE06": -81, "DD-r²SCAN": -85, "r²SCAN": -83}}}}], "levels": [{"transition": "(0/-1)", "above_the_valence_band_eV": {"HSE06": 2.31, "DD-r²SCAN": 2.68, "r²SCAN": 1.79}, "growth_of_its_distance_from_the_valence_band_meV_per_GPa": {"HSE06": 29, "DD-r²SCAN": 33, "r²SCAN": 30}, "growth_of_its_distance_from_the_conduction_band_meV_per_GPa": {"HSE06": -29, "DD-r²SCAN": -26, "r²SCAN": -25}}, {"transition": "(-1/-2)", "above_the_valence_band_eV": {"HSE06": 2.45, "DD-r²SCAN": 2.98, "r²SCAN": 1.9}, "growth_of_its_distance_from_the_valence_band_meV_per_GPa": {"HSE06": 16, "DD-r²SCAN": 11, "r²SCAN": 10}, "growth_of_its_distance_from_the_conduction_band_meV_per_GPa": {"HSE06": -15, "DD-r²SCAN": -3, "r²SCAN": -4}}], "agreement_of_the_methods": "Each of the defect's volumes and slopes has 3 methods. Of the 14 that aren't close to zero, they agree on every sign, and their range is a median 18% of the largest size. They agree on the order of the charges' volumes.", "series_in_HSE06": {"hydrostatic_pressure": {"volume_change_%": [-1.5, 0.0, 1.5], "pressure_GPa": [3.05, 0.0, -3.16], "band_gap_eV": [5.732, 5.718, 5.723], "charge_0": {"change_in_formation_energy_meV": [-30, 0, 37], "mean_distance_from_Pd_to_its_6_nearest_O_Å": [2.02, 2.028, 2.036]}, "charge_-1": {"change_in_formation_energy_meV": [66, 0, -48], "mean_distance_from_Pd_to_its_4_nearest_O_Å": [2.06, 2.066, 2.072]}, "charge_-2": {"change_in_formation_energy_meV": [109, 0, -102], "mean_distance_from_Pd_to_its_4_nearest_O_Å": [1.996, 2.002, 2.009]}, "(0/-1)_above_the_valence_band_eV": [2.41, 2.313, 2.229], "(-1/-2)_above_the_valence_band_eV": [2.496, 2.453, 2.399]}, "biaxial_strain_on_(0 0 1)": {"strain_%": [-2.0, -1.0, 0.0, 1.0, 2.0], "stress_GPa": [-8.91, -4.41, 0.0, 4.24, 8.28], "volume_change_per_unit_strain": 1.08, "band_gap_eV": [5.882, 5.782, 5.718, 5.67, 5.63], "rise_of_the_valence_top_beyond_its_mean_slope_meV": [-37, -8, 0, -7, -28], "charge_0": {"change_in_formation_energy_meV": [-229, -109, 0, 95, 175], "mean_distance_from_Pd_to_its_6_nearest_O_Å": [2.007, 2.017, 2.028, 2.037, 2.047]}, "charge_-1": {"change_in_formation_energy_meV": [94, 46, 0, -50, -105], "mean_distance_from_Pd_to_its_4_nearest_O_Å": [2.05, 2.057, 2.066, 2.073, 2.079]}, "charge_-2": {"change_in_formation_energy_meV": [490, 224, 0, -196, -371], "mean_distance_from_Pd_to_its_4_nearest_O_Å": [1.983, 1.993, 2.002, 2.013, 2.023]}, "(0/-1)_above_the_valence_band_eV": [2.637, 2.469, 2.313, 2.168, 2.034], "(-1/-2)_above_the_valence_band_eV": [2.849, 2.631, 2.453, 2.307, 2.188]}, "uniaxial_stress_along_[1 0 0]": {"strain_%": [-1.0, 0.0, 1.0], "stress_GPa": [-2.48, 0.0, 2.59], "volume_change_per_unit_strain": 0.49, "band_gap_eV": [5.737, 5.718, 5.7], "charge_0": {"change_in_formation_energy_meV": [0, 0, 2], "mean_distance_from_Pd_to_its_6_nearest_O_Å": [2.025, 2.028, 2.03]}, "charge_-1": {"change_in_formation_energy_meV": [65, 0, -66], "mean_distance_from_Pd_to_its_4_nearest_O_Å": [2.065, 2.066, 2.069]}, "charge_-2": {"change_in_formation_energy_meV": [76, 0, -86], "mean_distance_from_Pd_to_its_4_nearest_O_Å": [2.001, 2.002, 2.005]}, "(0/-1)_above_the_valence_band_eV": [2.379, 2.313, 2.245], "(-1/-2)_above_the_valence_band_eV": [2.465, 2.453, 2.433]}}, "run_times": ["HSE06 relaxation and search for lower states of the perfect supercell, in the DFT code (144 atoms): 42 s on one H200.", "HSE06 relaxation and search for lower states, in the DFT code, 3 runs (144 atoms): 1,156 to 3,692 s each on 16 vCPUs (AMD EPYC, AMD EPYC 9755).", "HSE06 relaxations and searches for lower states under strain of the perfect supercell, in the DFT code, 2 runs (144 atoms): 76 to 92 s each on one H200.", "HSE06 relaxations and searches for lower states under strain of the perfect supercell, in the DFT code (144 atoms): 138 s on one H100.", "HSE06 relaxations and searches for lower states under strain, in the DFT code, 3 runs (144 atoms): 13,256 to 22,311 s each on 16 vCPUs (AMD EPYC, Intel Xeon).", "DD-r²SCAN relaxation and search for lower states of the perfect supercell, in the DFT code (144 atoms): 56 s on one H200.", "DD-r²SCAN relaxation and search for lower states, in the DFT code, 3 runs (144 atoms): 59 to 79 s each on one H100.", "r²SCAN relaxation and search for lower states of the perfect supercell, in the DFT code (144 atoms): 178 s on 16 vCPUs (AMD EPYC).", "r²SCAN relaxation and search for lower states, in the DFT code, 3 runs (144 atoms): 235 to 1,515 s each on 16 vCPUs (AMD EPYC, Intel Xeon)."]}